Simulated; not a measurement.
{"formula": "V2Pt", "space_group": "Fmmm", "property": "altermagnetism and spin splitting", "method": {"name": "r²SCAN", "program": "dft", "known_error": "Its classing of a given order agreed with a second analysis for all 137 antiferromagnets in our tests, so it is as sure as the calculated order and structure."}, "notes": ["The values leave out spin–orbit coupling."], "caution": "The crystal's structure or ground state is in some doubt; see the notes after the results.", "values": {"is_altermagnet": false, "largest_spin_moment_within_a_sphere_μB": 0.67}, "structure": {"cell": {"a": 3.696, "b": 3.829, "c": 11.926}, "sites": [["V", "8i", 0, 0, 0.3349], ["Pt", "4a", 0, 0, 0]], "relaxed_in": "r²SCAN", "starting_structure": "a guess, made by putting other elements into a structure that a learned potential had relaxed, and scaling its cell"}, "ground_state": {"method": "r²SCAN", "program": "dft", "energy_above_hull_meV_per_atom": 169, "magnetic_order": "antiferromagnetic", "kind_of_order_is_decided_in_this_method": false}, "notes_on_the_results": {"notes": ["In the calculated order, spins are opposed in all of the V–V pairs at 2.66 Å and in all at 2.74 Å. The real crystal's pattern can be another.", "It isn't an altermagnet, since a translation takes one spin's atoms to the other's, which makes the two spins' bands the same at every k-point. None of the orders that were searched is one.", "The remaining notes are on the crystal's structure and ground state.", "The crystal's relaxation moved far from the starting structure.", "Another structure of this formula, one built by analogy with a form of Nb₂Pt, in space group P4_2/mnm, lies 67 meV per atom below the crystal.", "The magnetic order is undecided, since the lowest states are too close to rank with confidence. DFT often gives a metal weak moments that the real one lacks, so this one's may not be real."]}}